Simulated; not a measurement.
{"formula": "FrBO2", "space_group": "R-3c", "property": "orbital make-up of the electronic states", "method": {"name": "r²SCAN, with Löwdin's projections of the states", "program": "our DFT code", "known_error": "In our tests on 61 crystals, our DFT code and VASP agreed within 0.05 eV on a centre and 1 point on a share nine times in ten, but another choice of orbitals often changes a share by 10 to 60% of itself, and typically moves a centre by 0.1 eV, or by 0.3 for an early metal's d and 0.7 for a metal's p."}, "notes": ["Our DFT code projects the states on free atoms' orbitals, made orthogonal by Löwdin's method, and our own script averages over energy, so counts and shares are approximate.", "A shell's centre is the mean energy of the middle 80% of its filled states, over all its element's atoms, and its marks are the means around their 10% and 90% points. Its count includes its share of the bonds, so a formally empty shell has one too.", "What a shell has below the lowest energy that is counted, as in the 2s bands of N, O and F, is left out, so its count can be short.", "Energies are from the valence-band top, and states are counted down to −12 eV. A shell may have gaps between its marks, so its centre is a mean and needn't be a level. Weight in a distant band can pull a mark far out, and the centre too.", "The shares of the highest filled and the lowest empty state are means over any states that are degenerate with them. Those within 0.3 eV can differ, since a flatter band nearby can outweigh that state.", "The values leave out spin–orbit coupling.", "The remaining notes are on the crystal's structure and ground state.", "Nearly all the compounds of Fr from which the hull is built are copies of like elements' compounds, so a missing competing phase is likelier than usual.", "The gap in r²SCAN is typically 20 to 30% too narrow, by our tests."], "caution": "Some of these results are doubtful; see the notes after them.", "values": {"filled_shells": {"B 2p": {"electrons_per_atom": 1.1, "centre_eV": -4.79, "lower_mark_eV": -7.7, "upper_mark_eV": -1.8}, "O 2p": {"electrons_per_atom": 5.0, "centre_eV": -2.75, "lower_mark_eV": -7.3, "upper_mark_eV": -0.5}}, "shares_within_0.3_eV_of_the_valence_band_top_percent": {"O 2p": 94, "the rest": 5}, "shares_within_0.3_eV_of_the_conduction_band_bottom_percent": {"B 2p": 2, "O 2p": 1, "the rest": 97}, "shares_of_the_highest_filled_state_percent": {"O 2p": 93, "the rest": 6}, "shares_of_the_lowest_empty_state_percent": {"B 2p": 2, "the rest": 98}}, "structure": {"cell": {"a": 13.99, "c": 8.567}, "sites": [["Fr", "18e", 0.4438, 0, 0.25], ["B", "18e", 0.1034, 0, 0.25], ["O", "18e", 0.1977, 0, 0.25], ["O", "18e", 0.9013, 0, 0.25]], "relaxed_in": "r²SCAN", "starting_structure": "a guess, made by putting other elements into another crystal's structure, with its cell estimated from like compounds, by learned potentials and a fit to DFT's volumes"}, "ground_state": {"method": "r²SCAN", "program": "our DFT code", "energy_above_hull_meV_per_atom": 0, "magnetic_order": "none"}, "notes_on_the_results": {"notes": ["The rest of the states lies in shells that aren't named, such as most elements' outer s, or in no orbital, as between the atoms. At the conduction-band bottom it is so large that the named shells are a poor description. Most metals' empty p shells aren't projected on, so their neighbours' counts and shares take in part of that weight."]}, "run_times": {"this_property": ["Our DFT code, r²SCAN single point with density of states (24 atoms, 4×4×4 k-mesh, 8×8×8 k-mesh for the density of states): 1.7 min on 16 vCPUs (Intel Xeon)."]}}